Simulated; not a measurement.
{"reaction": "Sc(acac)3 + CH3 → Sc(CH3C(O)CHC(CH2)O)(acac)2 + CH4", "what": "Abstraction in the gas: CH3 takes H from C.", "abbreviations": {"acac": "acetylacetonate, C5H7O2"}, "about": "One reaction of two uncharged molecules in the gas. The first is a precursor for atomic layer or chemical vapour deposition, a fragment of one or the product of its earlier exchanges, and the other a co-reactant, etchant, by-product or radical that it may meet. Such reactions run where doses overlap, and are only analogues of those on a surface. The reaction was listed by rule, so the same pair may react faster in another way, and its molecules may never have been made. Each is taken as a monomer, though some, such as BH3 and many of Al's, dimerise. Formulas show which atoms are joined, and no multiple bonds.", "method": {"program": "PySCF 2.15.1, in Gaussian basis sets with density fitting. Elements beyond Kr have scalar-relativistic core potentials, and lighter ones no relativity.", "search": "The learned potential OrbMol-v2 searched each molecule's shapes, conformers and spins. It sought the path from random guesses with the bonds half made, and by drawing the free molecules together, and followed each saddle down on both sides. Isomers of one complex are taken to interconvert freely.", "structures": "The lowest few forms of each molecule and the lowest path's saddles were relaxed in ωB97X-D3(BJ), in def2-TZVP with def2-SVP on C and H. So were that path's intermediates, and the reactants' complex and the deepest one where the potential binds them by over 34 kJ/mol, in one whole spin. That functional also gave the harmonic vibrations (by finite differences), the dipoles, the Mayer bond orders and the Hirshfeld charges, whose free atoms are spherical, spin-restricted Hartree–Fock ones.", "energies": "Single points on those structures in def2-TZVPD, with no counterpoise correction. ωB97M-V is the main method, and each molecule has the spin that is lowest in it. Open shells are unrestricted, and so is a singlet saddle, pair's complex or molecule with a partly filled d shell, where ωB97X-D3(BJ) finds that lower. Those states were tested for stability only in that functional, from which the others start. The d⁰ molecules of Cr, Ru and Os were tested too, unless a doubt says otherwise, but are taken as open shells only where all four functionals prefer that by 8 kJ/mol or more, since exact exchange favours it. Other singlet molecules are restricted and untested. r²SCAN has no exact exchange, and usually puts barriers too low. Spin–orbit coupling is left out, but for the levels of free O, OH and halogen atoms, which are from separate first-order PBE0 runs in our DFT code.", "thermal_terms": "Ideal gases at 1 bar, of rigid rotors with unscaled harmonic vibrations, each in one conformer. The entropy of modes under about 100 cm⁻¹ is damped by Grimme's formula. All the methods share these terms.", "rates": "Transition-state theory from the free reactants over each saddle, with Eckart's tunnelling. That is in series with their meeting, as hard spheres 5 Å across, and with the products' parting, by detailed balance with such a meeting (or for a single product, with its falling apart at kT/h). They're forward rates, in the limit of high pressure, with any complex in a steady state. An error of 10 kJ/mol changes one eightfold at 300 °C. The shared entropies' error can be tenfold too, and isn't in the spread."}, "known_errors": ["Against measurements on small molecules, ωB97M-V missed three of our five marks. Its reaction enthalpies are off by 7 kJ/mol on average (8%) in 27 cases with no transition metal, which passed, and by 20 (24%) in 14 with one, which missed. Its 16 rates of abstraction are off threefold on average, which passed. Its 12 other rates are off twentyfold, and their changes between like cases by 106%, which missed. The worst are its only two of transition metals: Ti(NMe2)4 with NH3 is ten million times too slow, for no known reason, and Fe(CO)4 with H2, which changes spin, 20,000 times too fast. Its 20 activation energies are off by 7 kJ/mol (42%), which missed. In that order CCSD(T), which lacks that Ti case, is off by 6%, 16%, elevenfold, eightfold and 21%. Four more cases have no calculated rate. Nearly all the rates are of silanes and germanes, and none is of Mo, W, Ru, Rh or Ir, nor of an exchange between centres, a silylation, an addition to an oxo or a transfer of O.", "In 47 random cases with a rate, most of them small, a separate search from other random starts gave one over ten times higher in 1 (2%), by 300,000 times, and over ten times lower in 2.", "DFT refines only the potential's lowest saddle for a stage, unless that fails. "], "molecules": {"Sc(acac)3": {"spin": "singlet", "reacting_bonds": ["C–H 1.10 Å, order 0.95"], "charges_e": ["Sc +0.54", "C -0.11"], "dipole_D": 0.1, "symmetry_number": 6}, "CH3": {"spin": "doublet", "dipole_D": 0.0, "symmetry_number": 6}, "Sc(CH3C(O)CHC(CH2)O)(acac)2": {"spin": "doublet", "charges_e": ["Sc +0.53"], "dipole_D": 0.65, "symmetry_number": 1}, "CH4": {"spin": "singlet", "reacting_bonds": ["C–H 1.10 Å, order 1.00"], "dipole_D": 0.0, "symmetry_number": 12}}, "reaction_enthalpy_at_298_K_kJ_mol": {"ωB97M-V": -44.1, "PW6B95-D3(BJ)": -53.3, "PBE0-D3(BJ)": -47.4, "r²SCAN-D4": -48.2, "range": "9.2 kJ/mol, 19% of their mean size", "signs": "agree"}, "of_which_zero_point_kJ_mol": 4.7, "reaction_entropy_at_298_K_J_mol_K": 3.5, "ωB97M-V_reaction_free_energy_at_1_bar_kJ_mol": {"100 °C": -45.6, "200 °C": -46.0, "300 °C": -46.4, "400 °C": -46.8}, "paths": [{"whole_spin": "doublet", "tries": 224, "path": "The lowest found. A lower one may exist.", "stages": [{"saddle_between": "the reactants' complex and the products' complex, by descents on the potential, whose saddle is like this one", "imaginary_mode_cm-1": "1677i", "enthalpy_over_the_free_reactants_at_298_K_kJ_mol": {"ωB97M-V": 36.6, "PW6B95-D3(BJ)": 26.5, "PBE0-D3(BJ)": 20.1, "r²SCAN-D4": 18.6, "range": "18.0 kJ/mol, 71% of their mean size", "signs": "agree"}, "of_which_zero_point_kJ_mol": -1.7, "entropy_at_298_K_J_mol_K": -137.3, "parting": ["C–H 1.29 Å, order 0.56"], "forming": ["C–H 1.40 Å, order 0.49"], "charge_on_the_first_reactants_atoms_e": -0.01, "spin_on_them": 0.46, "structure_Å": "Sc 0.00 0.00 0.00; C 2.49 2.81 -2.25; H 3.14 3.68 -2.07; H 1.81 2.93 -3.10; H 3.27 1.86 -2.63; C 1.83 2.24 -1.05; O 0.89 1.40 -1.27; C 2.30 2.59 0.23; H 3.10 3.33 0.30; C 1.75 2.09 1.42; C 2.26 2.58 2.75; H 2.64 1.72 3.33; H 1.42 3.01 3.32; H 3.06 3.33 2.65; O 0.82 1.22 1.48; C 3.70 -2.35 -0.62; H 3.69 -2.94 0.31; H 4.34 -1.48 -0.45; H 4.11 -2.96 -1.44; C 2.29 -1.88 -0.90; O 1.77 -1.15 0.00; C 1.65 -2.25 -2.10; H 2.20 -2.89 -2.80; C 0.32 -1.91 -2.40; C -0.31 -2.43 -3.67; H 0.38 -3.05 -4.27; H -0.64 -1.57 -4.27; H -1.21 -3.01 -3.42; O -0.43 -1.20 -1.66; C -2.40 -2.29 2.93; H -3.43 -2.26 3.31; H -2.20 -3.28 2.49; H -1.69 -2.16 3.76; C -2.13 -1.23 1.89; O -0.95 -1.22 1.41; C -3.15 -0.34 1.51; H -4.13 -0.45 1.98; C -2.97 0.67 0.55; C -4.12 1.58 0.20; H -5.04 1.34 0.76; H -4.32 1.50 -0.88; H -3.83 2.62 0.40; O -1.88 0.90 -0.06; C 4.06 0.76 -3.00; H 3.33 -0.05 -3.02; H 4.79 0.70 -2.18; H 4.49 1.03 -3.97"}], "lowest_complexes_found": [{"what": "the reactants' complex", "enthalpy_over_the_free_reactants_at_298_K_kJ_mol": {"ωB97M-V": -8.6, "PW6B95-D3(BJ)": -8.7, "PBE0-D3(BJ)": -9.3, "r²SCAN-D4": -7.7, "range": "1.6 kJ/mol, 19% of their mean size", "signs": "agree"}, "entropy_at_298_K_J_mol_K": -97.1, "parting": ["C–H 1.10 Å, order 0.95"], "forming": ["C–H 3.03 Å, order 0.00"], "charge_on_the_first_reactants_atoms_e": 0.0, "spin_on_them": 0.03}]}], "rates": {"°C": [100, 200, 300, 400], "log10_rate_constant_cm3_per_molecule_and_s": {"ωB97M-V": [-17.9, -17.1, -16.4, -15.9], "PW6B95-D3(BJ)": [-16.5, -16.0, -15.5, -15.1], "PBE0-D3(BJ)": [-15.7, -15.3, -14.9, -14.6], "r²SCAN-D4": [-15.5, -15.1, -14.8, -14.5], "range": [2.4, 2.0, 1.6, 1.4]}, "ωB97M-V_log10_chance_per_collision": [-8.7, -7.9, -7.3, -6.8], "ωB97M-V_limited_at_300_°C_by": "a saddle", "ωB97M-V_tunnelling_factor_at_the_highest_saddle": [7.7, 3.3, 2.2, 1.8]}, "run_times": ["search over shapes, conformers and spins, with the learned potential OrbMol-v2, 2 runs (42 to 43 atoms): 188 to 244 s each on 16 vCPUs (AMD EPYC).", "ωB97X-D3(BJ) relaxations and vibrations, and single points in four functionals, in PySCF, 2 runs (42 to 43 atoms): 12,445 to 20,414 s each on 32 vCPUs (AMD EPYC).", "search over shapes, conformers and spins, with the learned potential OrbMol-v2, 2 runs (4 to 5 atoms): 9 to 13 s each on 4 vCPUs (AMD EPYC, Intel Xeon).", "ωB97X-D3(BJ) relaxations and vibrations, and single points in four functionals, in PySCF, 2 runs (4 to 5 atoms): 15 to 17 s each on 4 vCPUs (AMD EPYC).", "search for a reaction's path, with the learned potential OrbMol-v2 (47 atoms): 2,154 s on 16 vCPUs (AMD EPYC).", "ωB97X-D3(BJ) saddle search and vibrations, and single points in four functionals, in PySCF (47 atoms): 27,086 s on 32 vCPUs (AMD EPYC).", "ωB97X-D3(BJ) relaxation of a complex, its vibrations, and single points in four functionals, in PySCF (47 atoms): 42,188 s on 32 vCPUs (AMD EPYC).", "search for a reaction's path, with the learned potential OrbMol-v2 (47 atoms): 1,742 s on 32 vCPUs (AMD EPYC)."]}